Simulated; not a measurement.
{"material": "P4/mmm NbIr(100) on C2/m Al₂O₃(100)", "family": "metals on semiconductors and insulators", "design": {"substrate": "Al2O3 C2/m", "film": "NbIr", "fit": 1}, "method": "One abrupt interface between two stoichiometric slabs in vacuum, at 0 K, with the film strained to the substrate. Each crystal was relaxed beforehand in r²SCAN+rVV10 in VASP. The learned potential PET-MAD ranked its faces and endings, and with D3 chose the arrangement, and but for a ferromagnet set the film's thinning and inner displacements and each slab's far face, which DFT holds as they are. r²SCAN+rVV10 in our DFT code (PAW, 480 eV, dipole correction) relaxed up to 6 Å on each side of the interface, and the same atoms of each slab alone, for up to three pairs of endings. The values are those of the pair with the highest work of separation less what its two cuts cost in the potential. Band edges are those of the unstrained bulk crystals in HSE06, plus any spin–orbit shift from r²SCAN in VASP, lined up by the atoms' potentials in each slab's middle, and followed to the interface along any field there.", "check_against_measurements": {"summary": "The barriers were compared with published measurements on 249 pairs, whatever face was measured and with a pair's two barriers related by its measured gap, and were 0.45 eV off for electrons and 0.53 for holes (root mean square), with the largest misses on wide gaps. Their differences between two substrates under one metal beat predicting none, though for electrons only narrowly without the gaps of over 5 eV, but those between two metals on one substrate didn't: they were 0.44 eV off against 0.38, though 70% of those measured at 0.2 eV or more had the right sign. The works were compared with those of 62 pairs, mostly from liquid drops on ceramics or glass and then raised by 28% (the median by which the solid metals' calculated surface energies exceed their liquids' measured surface tensions), and were 0.76 J/m² too high on average, most of all on nitrides, SiC and diamond, and their differences were worse than predicting none (1.04 against 0.54 J/m²). The dipole is unchecked. Where two metals' barriers were calculated to differ by 0.65 eV or more, the measured difference was typically a third of that, so a ranking of metals is the calculation's, and may not hold in real contacts. The 25 electron barriers that were calculated at 0.6 eV or less, with 1.5 eV or more for holes, were 0.5 eV too low on average. About a fifth of the library was added after this comparison: most of its magnets, ordered alloys and semimetals, every crystal of over 24 atoms, and those with Pr, Nd or a noble gas. Eleven electron barriers with those metals, seven of them Cr's, were then 0.77 eV off, or 0.43 without Cr on BN, which was 2.2 eV too low. Three more were stopped unfinished.", "properties": {"electron barrier": {"bar": "missed, with an error in a change of substrate of 0.63 eV, against a bar of 0.40 and 1.31 for predicting no change", "least_change_taken_as_resolved": "0.65 eV"}, "hole barrier": {"bar": "missed, with an error in a change of substrate of 0.80 eV, against a bar of 0.40 and 1.71 for predicting no change", "least_change_taken_as_resolved": "0.8 eV"}}, "failed": {"a barrier's change between two metals on one substrate": "an error of 0.44 eV, against a bar of 0.40 and 0.38 for predicting no change", "work of separation": "an error in a change of 1.04 J/m², against a bar of 0.45 and 0.54 for predicting no change"}}, "known_limit": "Against measurements of liquid metals on crystals with a gap, this method's works of separation did worse than predicting no change. They are those of ideal, clean faces, and can be many times the measured ones, above all on diamond, SiC and nitrides. Where a line on other endings gives only their values, their warnings weren't printed. Such an ending may have a field, charge in its bands, next to no gap or rearranged atoms, as about half of those in a test of junctions did. Our DFT code often warns that a k-mesh, which is shifted off Γ, lacks the crystal's symmetry. For 107 bulk crystals with that warning, the HSE06 gaps were within 0.1 eV of VASP's. Its effect on the slabs is untested.", "warnings": ["Nothing tests whether the two crystals would react, or whether this interface could be grown. Other faces, endings or oxygen contents can give very different values."], "substrate": {"formula": "Al2O3", "space_group": "C2/m", "lattice_lengths_A": [11.754, 2.903, 5.61], "face": "(100)", "cells_in_the_ending": 1, "outer_planes_before_relaxing": "AlO₂, Al at 0.9 Å, O₂ at 2.0 Å", "hse06_gap_eV": 6.64, "spin_orbit_coupling_included": false, "bare_ionisation_energy_eV": 7.94, "bare_electron_affinity_eV": 1.3}, "film": {"formula": "NbIr", "space_group": "P4/mmm", "lattice_lengths_A": [2.853, 2.853, 3.857], "face": "(100)", "cells_in_the_ending": 1, "outer_planes_before_relaxing": "Nb, Ir at 1.4 Å, Nb at 2.9 Å", "bare_work_function_eV": 3.8}, "fit": "3 cells of NbIr(100) on 2 of Al₂O₃(100), with [010] along [010], in 32.6 Å² and 110 atoms; the film is strained by +1.8% and −3.0% in the plane and +0.3% along its normal", "values": {"electron_barrier_eV": 1.4, "hole_barrier_eV": 5.23, "work_of_separation_J_per_m2": 1.38, "shortest_distance_across_A": 2.27, "interface_dipole_eV": 1.09}, "standard_errors": {}, "definitions": {"electron_barrier_eV": "The substrate's conduction edge less the Fermi level.", "hole_barrier_eV": "The Fermi level less the substrate's valence edge.", "work_of_separation_J_per_m2": "The energy to part the interface into two relaxed slabs, with the film still strained.", "shortest_distance_across_A": "The shortest distance between an atom of the substrate and one of the film.", "interface_dipole_eV": "How far joining raises the film's levels against the substrate's, from where a common vacuum level puts them."}, "search": ["the learned potential PET-MAD, with D3's dispersion, relaxed 32 placings of 2 pairs of endings, and has a work of separation of 1.91 J/m² for this one", "Al₂O₃ ends, before relaxing and in one cell of its face, in AlO₂, Al at 0.9 Å, O₂ at 2.0 Å", "NbIr ends, before relaxing and in one cell of its face, in Nb, Ir at 1.4 Å, Nb at 2.9 Å"], "other_endings": ["in the same DFT with NbIr ending in Ir, Nb at 1.4 Å, Ir at 2.9 Å, which ranks 0.16 J/m² behind: electron barrier 1.90 eV, hole barrier 4.74 eV, dipole +1.40 eV and work of separation 1.23 J/m²"], "bonding": "shortest distance across 2.27 Å (Nb–O, the film's atom first); contacts within 1.17 times their covalent radii and 0.7 Å of both atoms' shortest: Nb–O 12.3 per nm² at 2.27–2.55 Å, Nb–Al 6.1 per nm² at 2.77 Å", "structure": {"cell_A": [[2.903, 0.0, 0.0], [0.0, 11.219, 0.0], [0.0, 0.0, 50.4]], "symbols": "O O Al Al O O Al Al O O O O Al Al O O Al Al O O O O Al Al O O Al Al O O O O Al Al O O Al Al O O O O Al Al O O Al Al O O O O Al Al O O Al Al O O O O Al Al O O Al Al O O O O Al Al O O Al Al O O Ir Nb Ir Nb Ir Nb Ir Nb Ir Nb Ir Nb Ir Nb Ir Nb Ir Nb Ir Nb Ir Nb Ir Nb Ir Nb Ir Nb Ir Nb", "substrate_atoms": 80, "positions_from_the_learned_potential_A": [[1.45, 1.14, 7.27], [1.45, 4.31, 7.29], [0.0, 5.53, 7.53], [1.45, 2.72, 8.11], [0.0, 2.7, 9.12], [0.0, 5.56, 9.35], [1.45, 5.52, 10.31], [0.0, 2.8, 11.0], [1.45, 3.97, 11.1], [1.45, 1.45, 11.2], [0.0, 2.64, 12.95], [2.9, 0.11, 13.08], [1.45, 1.28, 13.12], [0.0, 4.16, 13.89], [1.45, 4.11, 14.87], [1.45, 1.41, 14.98], [0.0, 1.36, 15.96], [1.45, 4.23, 16.73], [0.0, 5.41, 16.77], [2.9, 2.88, 16.9], [1.45, 4.06, 18.65], [1.45, 1.53, 18.78], [0.0, 2.71, 18.82], [1.45, 5.59, 19.59], [0.0, 5.54, 20.57], [0.0, 2.83, 20.68], [1.45, 2.78, 21.66], [0.0, 0.05, 22.43], [1.45, 1.23, 22.47], [1.45, 4.31, 22.6], [0.0, 5.47, 24.36], [0.0, 2.94, 24.53], [1.45, 4.11, 24.49], [0.0, 1.39, 25.36], [1.45, 1.37, 26.37], [1.45, 4.25, 26.38], [2.9, 4.23, 27.33], [1.46, 1.4, 28.31], [0.0, 2.69, 28.24], [0.0, 0.1, 28.27], [1.45, 6.75, 7.27], [1.45, 9.92, 7.29], [0.0, 11.14, 7.53], [1.45, 8.33, 8.11], [0.0, 8.31, 9.12], [0.0, 11.17, 9.35], [1.45, 11.13, 10.31], [0.0, 8.41, 11.0], [1.45, 9.57, 11.1], [1.45, 7.06, 11.2], [0.0, 8.25, 12.95], [2.9, 5.72, 13.08], [1.45, 6.89, 13.12], [0.0, 9.77, 13.89], [1.45, 9.72, 14.87], [1.45, 7.02, 14.98], [0.0, 6.97, 15.96], [1.45, 9.84, 16.73], [0.0, 11.02, 16.77], [2.9, 8.49, 16.9], [1.45, 9.67, 18.65], [1.45, 7.14, 18.78], [0.0, 8.32, 18.82], [1.45, 11.2, 19.59], [0.0, 11.15, 20.57], [0.0, 8.44, 20.68], [1.45, 8.39, 21.66], [0.0, 5.66, 22.43], [1.45, 6.84, 22.47], [1.45, 9.92, 22.6], [2.9, 11.1, 24.4], [2.9, 8.57, 24.48], [1.45, 9.75, 24.5], [0.0, 7.01, 25.25], [1.45, 6.97, 26.25], [1.45, 9.83, 26.38], [0.0, 9.79, 27.34], [1.45, 7.0, 28.11], [0.0, 8.26, 28.26], [0.0, 5.72, 28.3], [1.45, 5.17, 43.13], [2.9, 7.04, 41.97], [1.45, 5.16, 40.4], [2.9, 7.04, 38.96], [1.45, 5.16, 37.53], [2.9, 7.03, 36.1], [1.45, 5.07, 34.64], [2.9, 7.03, 33.35], [1.45, 5.17, 31.86], [0.0, 7.03, 30.45], [1.45, 1.43, 43.13], [2.9, 3.3, 41.97], [1.45, 1.42, 40.4], [2.9, 3.3, 38.96], [1.45, 1.42, 37.53], [2.9, 3.29, 36.1], [1.45, 1.43, 34.76], [2.89, 3.09, 33.12], [1.45, 1.44, 31.18], [0.01, 3.55, 30.31], [1.45, 8.91, 43.13], [2.9, 10.78, 41.97], [1.45, 8.9, 40.4], [2.9, 10.78, 38.96], [1.45, 8.9, 37.53], [2.9, 10.77, 36.1], [1.45, 8.99, 34.64], [2.9, 10.98, 33.14], [1.45, 8.9, 31.85], [0.01, 10.54, 30.35]], "relaxed_positions_A": [[1.45, 1.14, 7.27], [1.45, 4.31, 7.29], [0.0, 5.53, 7.53], [1.45, 2.72, 8.11], [0.0, 2.7, 9.12], [0.0, 5.56, 9.35], [1.45, 5.52, 10.31], [0.0, 2.8, 11.0], [1.45, 3.97, 11.1], [1.45, 1.45, 11.2], [0.0, 2.64, 12.95], [2.9, 0.11, 13.08], [1.45, 1.28, 13.12], [0.0, 4.16, 13.89], [1.45, 4.11, 14.87], [1.45, 1.41, 14.98], [0.0, 1.36, 15.96], [1.45, 4.23, 16.73], [0.0, 5.41, 16.77], [2.9, 2.88, 16.9], [1.45, 4.06, 18.65], [1.45, 1.53, 18.78], [0.0, 2.71, 18.82], [1.45, 5.59, 19.59], [0.0, 5.54, 20.57], [0.0, 2.83, 20.68], [1.45, 2.78, 21.66], [0.0, 0.05, 22.43], [1.45, 1.23, 22.47], [1.45, 4.31, 22.6], [0.0, 5.46, 24.34], [0.0, 2.92, 24.5], [1.45, 4.1, 24.52], [0.0, 1.4, 25.39], [1.45, 1.37, 26.4], [1.45, 4.2, 26.38], [2.9, 4.22, 27.36], [1.45, 1.41, 28.33], [-0.0, 2.7, 28.32], [-0.0, 0.1, 28.34], [1.45, 6.75, 7.27], [1.45, 9.92, 7.29], [0.0, 11.14, 7.53], [1.45, 8.33, 8.11], [0.0, 8.31, 9.12], [0.0, 11.17, 9.35], [1.45, 11.13, 10.31], [0.0, 8.41, 11.0], [1.45, 9.57, 11.1], [1.45, 7.06, 11.2], [0.0, 8.25, 12.95], [2.9, 5.72, 13.08], [1.45, 6.89, 13.12], [0.0, 9.77, 13.89], [1.45, 9.72, 14.87], [1.45, 7.02, 14.98], [0.0, 6.97, 15.96], [1.45, 9.84, 16.73], [0.0, 11.02, 16.77], [2.9, 8.49, 16.9], [1.45, 9.67, 18.65], [1.45, 7.14, 18.78], [0.0, 8.32, 18.82], [1.45, 11.2, 19.59], [0.0, 11.15, 20.57], [0.0, 8.44, 20.68], [1.45, 8.39, 21.66], [0.0, 5.66, 22.43], [1.45, 6.84, 22.47], [1.45, 9.92, 22.6], [2.9, 11.12, 24.38], [2.9, 8.58, 24.46], [1.45, 9.76, 24.52], [0.0, 7.01, 25.23], [1.45, 6.98, 26.19], [1.45, 9.87, 26.38], [-0.0, 9.8, 27.36], [1.45, 7.0, 28.03], [-0.0, 8.24, 28.14], [-0.0, 5.77, 28.19], [1.45, 5.18, 43.14], [2.9, 7.05, 41.98], [1.45, 5.18, 40.41], [2.9, 7.05, 38.97], [1.45, 5.18, 37.54], [2.9, 7.05, 36.11], [1.45, 5.17, 34.69], [2.9, 7.05, 33.34], [1.45, 5.22, 31.82], [-0.0, 7.04, 30.39], [1.45, 1.44, 43.14], [2.9, 3.31, 41.98], [1.45, 1.44, 40.41], [2.9, 3.31, 38.97], [1.45, 1.44, 37.54], [2.9, 3.31, 36.11], [1.45, 1.44, 34.66], [2.9, 3.29, 33.3], [1.45, 1.44, 31.66], [0.0, 3.41, 30.51], [1.45, 8.92, 43.14], [2.9, 10.79, 41.98], [1.45, 8.92, 40.41], [2.9, 10.79, 38.97], [1.45, 8.92, 37.54], [2.9, 10.79, 36.11], [1.45, 8.92, 34.69], [2.9, 10.8, 33.31], [1.45, 8.87, 31.81], [0.0, 10.7, 30.53]], "largest_force_eV_per_A": 0.079}, "run_times": ["structure search with the learned potential PET-MAD and D3 (110 atoms): 294 s on 16 vCPUs (AMD EPYC).", "r²SCAN+rVV10 potentials and edges of a bulk crystal in our DFT code (10 atoms): 5 s on 16 vCPUs (Intel Xeon).", "HSE06 band edges of a bulk crystal in our DFT code (10 atoms): 27 s on 16 vCPUs (Intel Xeon).", "r²SCAN+rVV10 relaxation of a slab in our DFT code, 5 runs (30 to 110 atoms): 43 to 366 s each on 16 vCPUs (AMD EPYC).", "r²SCAN+rVV10 single point of a slab in our DFT code, 5 runs (30 to 110 atoms): 38 to 279 s each on 16 vCPUs (AMD EPYC, Intel Xeon)."]}